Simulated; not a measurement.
{"property": "ideal biaxial strength", "host": "LiNbO3", "host_structure": "LiNbO3-type", "load": "biaxial tension in (1 0 -1 0)", "series": ["Ideal strengths of LiNbO3-type LiNbO3", "The ideal strength of LiNbO3-type crystals in biaxial tension in (1 0 -1 0)"], "definition": "The crystal is stretched equally along x and y, in (1 0 -1 0), as in a strained film. It is free along the normal, and its atoms relax. The stress is the mean of xx and yy. The x axis is along [-1 2 -1 0]. The ideal strength is the first peak of the true stress against the engineering strain, along a path that keeps the cell's periodicity and the symmetry that the load leaves. It is an upper bound for a crystal with no defects, and real ones usually fail far below it.", "method": "r²SCAN, PBEsol and RPBE each relaxed the crystal and followed its own path, in VASP 6.6.1 (a patched build), in a cell of 10 atoms with 200 k-points and Gaussian smearing of 0.07 eV. All values are from plane waves to 600 eV and the PAW datasets Li_sv_GW, Nb_sv_GW and O_GW_new. Stresses were corrected for the basis's Pulay stress. An optimiser of ours relaxed whatever the load's symmetry leaves free, until what was left should change the stress by about 1% or 0.02 GPa, though a point, even the peak, can be some 6% high where the crystal is about to give way. The highest point was then nudged, within that symmetry, and relaxed again more tightly. A fall of under 2% or 0.03 GPa isn't counted as a peak. The peak is the highest calculated point, so its strain can be off by half a step, and its stress can be about 2% low. HSE06 is a single point at r²SCAN's peak, on 27 k-points. Its stress is the slope of its energy along that path, with r²SCAN's change to the finer mesh added, so it only estimates its own peak. The runs had no spin. r²SCAN's path was tested near its highest stress, and further back if it was unstable there. The test took the phonons by finite displacements (Phonopy), at the 2 wavevectors of a supercell of 20 atoms with 28 k-points, and long waves in every direction from the elastic constants under that stress. It misses instabilities at other wavevectors, and any that has healed by that strain. Wavevectors are in the conventional cell's reciprocal vectors. Gaps are those on the k-mesh. There is no spin–orbit coupling, zero-point motion or temperature.", "known_errors": "Values of this sort haven't been checked against measurements. In a sample of cases, a finer k-mesh with less smearing moved most peaks by under 1%, but several metals' by up to 7%. Where a curve pauses, the mesh can also decide whether that pause counts as the first peak, and so change the value severalfold. Single points in a second code, our DFT code, on the same structures gave most peak stresses within 2%, and all over 1 GPa within 6%. Where PBEsol's peak was estimated in the same way as HSE06's, as a test, it missed that functional's own by 1% at the median, but by over 10% in a few cases.", "peak_stress_GPa": {"r2SCAN": 10.2, "PBEsol": 10.0, "RPBE": 5.14, "HSE06": 9.16}, "agreement": "The methods span 5.06 GPa, or 59% of their mean size.", "strain_at_the_peak_percent": {"r2SCAN": 6.4, "PBEsol": 7.2, "RPBE": 4.6}, "how_the_path_ends": {"r2SCAN, PBEsol and RPBE": "The stress passes through a smooth peak."}, "earlier_instability": "In r²SCAN no tested phonon or long wave is clearly unstable at a strain of 6.0%, where the stress is 99% of its highest.", "peak_stress_over_modulus_under_this_load_r2SCAN": 0.04, "unstrained_crystal": {"space_group": "R3c (161)", "conventional_cell_to_which_the_indices_refer": {"r2SCAN": {"a_ang": 5.136, "c_ang": 13.883, "gamma": 120.0}, "PBEsol": {"a_ang": 5.135, "c_ang": 13.827, "gamma": 120.0}, "RPBE": {"a_ang": 5.25, "c_ang": 14.182, "gamma": 120.0}}, "modulus_under_this_load_from_the_elastic_constants_r2SCAN_GPa": 252, "the_same_from_a_parabola_through_the_path's_first_three_points_r2SCAN_GPa": 254, "structure_r2SCAN": {"cell_ang": [[0.0, 4.628, 2.965], [2.568, 4.628, -1.483], [-2.568, 4.628, -1.483]], "atoms_ang": ["Li 0.000 3.916 0.000", "Li 0.000 10.857 0.000", "Nb 0.000 -0.002 0.000", "Nb 0.000 6.940 0.000", "O -0.918 5.503 -1.284", "O -0.653 5.503 1.437", "O 1.571 5.503 -0.153", "O 0.653 7.816 -1.529", "O 0.997 7.816 1.330", "O -1.651 7.816 0.198"]}}, "path_r2SCAN": {"columns": ["strain_percent", "stress_GPa", "energy_meV_per_atom", "volume_change_percent", "strain_along_z_percent", "the_Li–O_bond_that_stretches_most_ang", "gap_eV"], "rows": ["0.0 | -0.01 | 0.0 | 0.0 | 0.0 | 2.049 | 4.0", "0.8 | 1.94 | 0.9 | 1.1 | -0.5 | 2.076 | 3.99", "2.0 | 4.55 | 6.0 | 2.8 | -1.2 | 2.121 | 3.91", "4.0 | 8.12 | 22.9 | 5.9 | -2.1 | 2.219 | 3.85", "5.0 | 9.36 | 34.7 | 7.6 | -2.4 | 2.305 | 3.84", "6.0 | 10.1 | 48.0 | 9.3 | -2.7 | 2.425 | 3.85", "6.4 | 10.2 | 53.8 | 10.1 | -2.8 | 2.491 | 3.85", "6.9 | 10.2 | 60.9 | 10.9 | -3.0 | 2.565 | 3.87", "8.0 | 10.1 | 76.0 | 12.9 | -3.2 | 2.712 | 3.92", "10.0 | 9.01 | 102.5 | 16.2 | -3.9 | 2.949 | 4.09"]}, "tests_of_stability_r2SCAN": {"columns": ["strain_percent", "lowest_phonon", "stiffness_of_the_softest_long_wave_GPa"], "rows": ["6.0 | 2.43 THz at q = (0.5, 0, -1) | 0.5"]}, "path_PBEsol_strain_percent_and_stress_GPa": "0.0 -0.01; 0.8 1.87; 2.0 4.47; 4.0 8.01; 5.0 9.17; 6.0 9.85; 7.2 10.0; 8.0 9.93; 8.5 9.81; 9.0 9.47; 10.0 8.7", "path_RPBE_strain_percent_and_stress_GPa": "0.0 -0.02; 0.8 1.37; 2.0 3.09; 3.0 4.27; 4.0 5.06; 4.6 5.14; 5.0 5.11; 5.5 5.0; 6.0 4.84", "at_the_highest_stress_r2SCAN": {"space_group": "Cc (9)", "stresses_xx_yy_zz_yz_xz_xy_GPa_tension_positive": [8.3, 12.1, 0.01, 0.01, 0.0, 0.0], "bonds_in_the_cell_with_their_lengths_unstrained_and_here_ang": ["2 Li–O: 2.05 to 2.49", "2 Nb–O: 2.13 to 2.40", "2 Nb–O: 2.13 to 2.30", "2 Li–O: 2.05 to 2.10", "2 Nb–O: 1.88 to 1.92", "2 Li–O: 2.05 to 2.09", "2 Li–O: 2.24 to 2.25", "2 more sets", "2 Nb–O: 1.88 to 1.84", "2 Nb–O: 2.13 to 2.07", "2 Li–O: 2.24 to 2.16"], "structure": {"cell_ang": [[0.0, 5.014, 2.882], [2.733, 4.88, -1.441], [-2.733, 4.88, -1.441]], "atoms_ang": ["Li 0.106 4.286 -0.015", "Li -0.106 11.673 -0.015", "Nb 0.077 0.008 0.094", "Nb -0.077 7.395 0.094", "O -1.035 5.776 -1.227", "O -0.546 5.825 1.350", "O 1.719 5.838 -0.202", "O 0.546 8.198 -1.532", "O 1.014 8.345 1.239", "O -1.698 8.283 0.214"]}}, "gaps_there_on_HSE06's_mesh_eV": {"HSE06": 4.88, "r2SCAN": 3.85}, "run_times": ["r²SCAN relaxation of the crystal, in VASP (10 atoms): 653 s on 32 vCPUs (AMD EPYC).", "r²SCAN relaxations along the path, in VASP, 4 runs (10 atoms): 1,033 to 1,252 s each on 32 vCPUs (AMD EPYC).", "HSE06 single point at the peak, in VASP (10 atoms): 599 s on 32 vCPUs (Intel Xeon).", "r²SCAN single point at the peak, in VASP (10 atoms): 41 s on 32 vCPUs (AMD EPYC).", "r²SCAN phonons and stiffness of the unstrained crystal, in VASP (20 atoms): 1,820 s on 32 vCPUs (AMD EPYC).", "r²SCAN phonons and stiffness of the strained crystal, in VASP (20 atoms): 3,984 s on 32 vCPUs (AMD EPYC).", "PBEsol relaxation of the crystal, in VASP (10 atoms): 86 s on 32 vCPUs (AMD EPYC).", "PBEsol relaxations along the path, in VASP, 2 runs (10 atoms): 356 to 1,385 s each on 32 vCPUs (AMD EPYC).", "RPBE relaxation of the crystal, in VASP (10 atoms): 157 s on 32 vCPUs (Intel Xeon).", "RPBE relaxations along the path, in VASP (10 atoms): 1,001 s on 32 vCPUs (AMD EPYC)."]}